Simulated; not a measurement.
{"material": "P-31m PbSb₂O₆(10-11) on P6₁ In₂Se₃(10-10)", "family": "junctions of semiconductors and insulators", "design": {"substrate": "In2Se3", "film": "PbSb2O6", "fit": 1}, "method": "One abrupt interface between two stoichiometric slabs in vacuum, at 0 K, with the film strained to the substrate. Indices are on the axes of each space group's standard setting. Each crystal was relaxed beforehand in r²SCAN+rVV10 in VASP. The learned potential PET-MAD ranked its faces and endings, and with D3 chose the arrangement, and but for magnetic metals and some other magnets set the film's thinning and inner displacements and each slab's far face, which DFT holds as they are. r²SCAN+rVV10 in our DFT code (PAW, 480 eV, dipole correction) relaxed up to 6 Å on each side of the interface, and the same atoms of each slab alone, for up to three pairs of endings. The values are those of the pair with the highest work of separation less the cost of its two cuts, which is the potential's less what the bare slabs gain in DFT. Band edges are those of the unstrained bulk crystals in HSE06, plus any spin–orbit shift from r²SCAN in VASP, lined up by the atoms' potentials in each slab's middle, and followed to the interface along any field there.", "check_against_measurements": {"summary": "The valence offsets were compared with published measurements on 103 pairs, whatever face was measured, and the conduction offsets on 40, many of them derived from measured gaps. They were 0.91 and 0.93 eV off (root mean square). Half of the valence offsets were within 0.38 eV, but 19 missed by over 1 eV, and the worst by 3.9 eV. Sorted afterwards, those with a face that is said to be made neutral by a partly filled plane, or with a warning of a field, did no better than predicting no change, and those with a gap of over 6 eV were about 1.2 eV off. The work and the dipole are unchecked. About a fifth of the library was added after this comparison: most of its magnets, ordered alloys and semimetals, every crystal of over 24 atoms, and those with Pr, Nd or a noble gas.", "properties": {"valence offset": {"bar": "missed, with a mean error in a change of 0.92 eV, against a bar of 0.35 and 1.76 for predicting no change", "least_change_taken_as_resolved": "0.95 eV"}, "conduction offset": {"bar": "missed, with a mean error in a change of 0.70 eV, against a bar of 0.35 and 1.42 for predicting no change", "least_change_taken_as_resolved": "0.95 eV"}}}, "warnings": ["Only those faces of In₂Se₃ that have small cells were tried, so it may have one of lower energy.", "Nothing tests how far the two crystals would react in time, or whether this interface could be grown. Other faces, endings or oxygen contents can give very different values."], "substrate": {"formula": "In2Se3", "space_group": "P6_1", "lattice_lengths_A": [7.203, 7.203, 19.316], "face": "(10-10)", "cells_in_the_ending": 1, "outer_planes_before_relaxing": "In₂Se₄, In₂Se₂ at 0.4 Å, Se₃ at 2.0 Å, In₄Se at 2.3 Å", "on_the_relaxed_bare_face": "each element's outermost atom lies at a depth of 0.0 Å for Se and 1.0 Å for In", "hse06_gap_eV": 1.86, "r2scan_rvv10_gap_without_spin_orbit_coupling_eV": 1.48, "spin_orbit_coupling_included": true, "bare_ionisation_energy_eV": 6.36, "bare_electron_affinity_eV": 4.5}, "film": {"formula": "PbSb2O6", "space_group": "P-31m", "lattice_lengths_A": [5.313, 5.313, 5.35], "face": "(10-11)", "cells_in_the_ending": 1, "outer_planes_before_relaxing": "O₂, SbO at 0.7 Å, Pb at 1.1 Å, SbO at 1.6 Å", "on_the_relaxed_bare_face": "each element's outermost atom lies at a depth of 0.0 Å for O, 0.7 Å for Sb and 1.0 Å for Pb", "note": "The lattice lengths are the unstrained crystal's, and the bare levels the strained film's.", "hse06_gap_eV": 3.21, "r2scan_rvv10_gap_without_spin_orbit_coupling_eV": 2.53, "spin_orbit_coupling_included": true, "bare_ionisation_energy_eV": 7.46, "bare_electron_affinity_eV": 4.25}, "fit": "4 cells of PbSb₂O₆(10-11) on 1 of In₂Se₃(10-10), with [2-1-1-3] along [1-210], in 139.1 Å² and 336 atoms; the film is strained by −2.9% and −4.5% in the plane and +4.0% along its normal", "values": {"valence_offset_eV": -1.2, "conduction_offset_eV": 0.15, "work_of_separation_J_per_m2": 0.75, "shortest_distance_across_A": 2.09, "interface_dipole_eV": -0.09, "alignment": "straddling (type I), with the lower conduction edge in In₂Se₃ and the higher valence edge in In₂Se₃"}, "standard_errors": {}, "definitions": {"valence_offset_eV": "The film's valence edge less the substrate's.", "conduction_offset_eV": "The film's conduction edge less the substrate's.", "work_of_separation_J_per_m2": "The energy to part the interface into two relaxed slabs, with the film still strained.", "shortest_distance_across_A": "The shortest distance between an atom of the substrate and one of the film.", "interface_dipole_eV": "How far joining raises the film's levels against the substrate's, from where a common vacuum level puts them."}, "search": ["the learned potential PET-MAD, with D3's dispersion, relaxed 64 placings of 2 pairs of endings, and has a work of separation of 0.75 J/m² for this one", "In₂Se₃ ends, before relaxing and in one cell of its face, in In₂Se₄, In₂Se₂ at 0.4 Å, Se₃ at 2.0 Å, In₄Se at 2.3 Å", "PbSb₂O₆ ends, before relaxing and in one cell of its face, in O₂, SbO at 0.7 Å, Pb at 1.1 Å, SbO at 1.6 Å"], "other_endings": ["in the same DFT with In₂Se₃ ending in Se₂, In₂Se at 0.5 Å, In₂Se₂ at 2.3 Å, In₂Se₄ at 2.6 Å (the cut goes through a plane of Se₃, and leaves it partly filled, with Se₂), which ranks 0.24 J/m² behind: valence offset −1.43 eV, conduction offset −0.08 eV, dipole +0.11 eV and work of separation 0.52 J/m², with a bare ionisation energy of 5.92 eV for In₂Se₃ and O–In nearest across (its joined cell's furthest atom, of Se, moved 0.88 Å)"], "bonding": "shortest distance across 2.09 Å (O–In, the film's atom first); contacts within 1.17 times their covalent radii and 0.7 Å of both atoms' shortest: O–In 2.9 per nm² at 2.09–2.20 Å, Sb–Se 1.4 per nm² at 2.59–2.68 Å, Pb–Se 0.7 per nm² at 3.08 Å", "structure": {"cell_A": [[7.203, 0.0, 0.0], [0.0, 19.316, 0.0], [0.0, 0.0, 60.48]], "symbols": "Se Se Se In Se In In In Se Se Se Se Se In In In In Se Se Se Se Se In In In Se In Se Se Se Se Se Se In Se In In In Se Se Se Se Se In In In In Se Se Se Se Se In In In Se In Se Se Se Se Se Se In Se In In In Se Se Se Se Se In In In In Se Se Se Se Se In In In Se In Se Se Se Se Se Se In Se In In In Se Se Se Se Se In In In In Se Se Se Se Se In In In Se In Se Se Se O O Sb O Pb O Sb O O O O Sb O Pb O Sb O O O O Sb O Pb O Sb O O O O Sb O Pb O Sb O O O O Sb O Pb O Sb O O O O Sb O Pb O Sb O O O O Sb O Pb O Sb O O O O Sb O Pb O Sb O O O O Sb O Pb O Sb O O O O Sb O Pb O Sb O O O O Sb O Pb O Sb O O O O Sb O Pb O Sb O O O O Sb O Pb O Sb O O O O Sb O Pb O Sb O O O O Sb O Pb O Sb O O O O Sb O Pb O Sb O O O O Sb O Pb O Sb O O O O Sb O Pb O Sb O O O O Sb O Pb O Sb O O O O Sb O Pb O Sb O O O O Sb O Pb O Sb O O O O Sb O Pb O Sb O O O O Sb O Pb O Sb O O O O Sb O Pb O Sb O O", "substrate_atoms": 120, "positions_from_the_learned_potential_A": [[2.48, 18.68, 7.75], [4.63, 10.37, 7.61], [2.42, 6.29, 7.62], [2.98, 3.97, 8.27], [5.3, 15.63, 7.91], [4.66, 0.6, 8.35], [4.36, 12.81, 8.33], [2.75, 16.02, 8.44], [5.07, 2.86, 7.35], [2.02, 13.69, 7.75], [5.8, 6.84, 9.52], [1.23, 9.59, 9.7], [1.25, 2.77, 9.76], [1.19, 6.95, 9.78], [5.76, 9.68, 9.78], [1.43, 19.25, 10.15], [6.25, 16.29, 10.16], [6.12, 12.7, 10.28], [5.99, 19.05, 10.31], [1.54, 16.51, 10.73], [5.13, 3.63, 11.71], [2.16, 12.81, 11.89], [4.76, 6.54, 11.89], [2.56, 3.28, 12.0], [2.27, 10.16, 12.01], [2.17, 6.09, 12.04], [4.66, 13.39, 12.21], [4.6, 16.05, 12.15], [2.92, 0.42, 12.23], [4.71, 9.37, 12.21], [6.08, 18.99, 13.98], [0.73, 10.05, 14.09], [6.27, 6.39, 14.1], [6.08, 3.75, 14.12], [1.41, 15.77, 14.15], [1.29, 0.53, 14.22], [1.05, 12.89, 14.3], [6.03, 16.11, 14.37], [1.4, 3.17, 14.37], [5.69, 13.27, 14.54], [2.24, 6.83, 15.8], [4.87, 9.61, 15.99], [4.67, 2.9, 16.09], [4.79, 6.97, 16.16], [2.23, 9.67, 16.19], [4.98, 0.01, 16.33], [2.41, 16.63, 16.35], [2.53, 12.55, 16.42], [2.33, 19.27, 16.53], [4.96, 16.49, 16.71], [1.51, 3.61, 17.97], [5.8, 12.83, 18.14], [1.17, 6.45, 18.15], [6.15, 3.23, 18.22], [5.92, 10.19, 18.3], [5.79, 6.12, 18.37], [1.12, 13.41, 18.39], [0.93, 16.05, 18.41], [6.48, 0.39, 18.43], [1.12, 9.34, 18.53], [2.48, 18.99, 20.22], [4.33, 10.05, 20.33], [2.67, 6.39, 20.34], [2.48, 3.75, 20.36], [5.01, 15.77, 20.38], [4.89, 0.53, 20.46], [4.65, 12.89, 20.53], [2.43, 16.11, 20.6], [5.0, 3.17, 20.61], [2.09, 13.27, 20.78], [5.84, 6.83, 22.04], [1.27, 9.61, 22.22], [1.07, 2.9, 22.33], [1.19, 6.97, 22.4], [5.83, 9.67, 22.43], [1.38, 0.01, 22.57], [6.01, 16.63, 22.59], [6.14, 12.55, 22.66], [5.93, 19.27, 22.77], [1.36, 16.49, 22.95], [5.12, 3.61, 24.21], [2.2, 12.83, 24.38], [4.77, 6.45, 24.39], [2.55, 3.23, 24.46], [2.31, 10.19, 24.53], [2.19, 6.12, 24.61], [4.72, 13.41, 24.63], [4.53, 16.05, 24.65], [2.87, 0.39, 24.66], [4.73, 9.34, 24.77], [5.99, 19.01, 26.38], [0.78, 10.0, 26.57], [6.35, 6.41, 26.52], [6.1, 3.78, 26.58], [1.39, 15.75, 26.52], [1.2, 0.53, 26.65], [1.06, 12.92, 26.77], [6.03, 16.15, 26.86], [1.38, 3.16, 26.84], [5.69, 13.24, 27.02], [2.4, 6.7, 28.29], [4.97, 9.54, 28.49], [4.53, 3.02, 28.42], [4.93, 6.9, 28.63], [2.32, 9.6, 28.6], [4.8, 0.16, 28.68], [2.4, 16.64, 28.73], [2.5, 12.51, 28.92], [2.19, 19.26, 28.94], [4.93, 16.54, 29.16], [1.58, 3.39, 30.59], [5.65, 12.68, 30.77], [1.38, 6.13, 30.62], [5.81, 3.15, 30.76], [6.07, 10.11, 30.78], [5.97, 5.9, 30.78], [0.94, 13.57, 30.64], [0.94, 16.11, 30.73], [5.91, 0.56, 30.93], [1.27, 9.12, 30.89], [1.09, 2.98, 53.11], [6.1, 4.97, 53.13], [6.01, 19.26, 52.43], [0.76, 0.29, 52.45], [2.65, 17.94, 52.15], [6.07, 1.75, 51.61], [0.85, 1.99, 51.43], [2.78, 1.84, 50.98], [0.5, 3.82, 50.71], [2.96, 18.56, 49.67], [0.74, 1.21, 49.59], [2.65, 1.12, 49.11], [2.77, 15.92, 48.76], [6.33, 19.12, 48.37], [0.76, 17.34, 48.18], [2.68, 17.68, 47.86], [6.39, 3.11, 47.35], [2.32, 0.22, 47.33], [6.6, 0.63, 45.99], [2.53, 17.05, 45.97], [6.24, 2.49, 45.46], [0.96, 2.83, 45.14], [2.65, 1.12, 44.84], [6.14, 4.24, 44.55], [6.26, 19.06, 44.23], [0.97, 18.98, 43.72], [5.9, 1.61, 43.7], [1.18, 16.5, 42.36], [6.11, 18.44, 42.34], [0.82, 18.36, 41.83], [2.74, 18.7, 41.51], [6.23, 2.51, 41.21], [0.72, 0.8, 40.92], [2.64, 1.13, 40.6], [2.75, 15.54, 40.09], [0.48, 17.49, 40.07], [6.56, 3.4, 38.73], [2.49, 0.51, 38.71], [4.4, 0.44, 38.2], [6.34, 0.77, 37.92], [0.78, 18.31, 37.69], [2.52, 16.69, 37.31], [6.25, 2.48, 36.97], [0.98, 2.49, 36.49], [5.84, 4.36, 36.46], [1.29, 19.28, 35.33], [6.15, 1.88, 35.08], [0.9, 1.81, 34.62], [1.06, 16.45, 34.39], [4.5, 0.29, 33.7], [0.74, 3.56, 33.73], [1.07, 18.3, 33.65], [2.79, 18.01, 32.94], [0.6, 0.77, 32.97], [2.89, 7.81, 53.11], [0.7, 9.8, 53.13], [0.61, 4.77, 52.43], [2.57, 5.12, 52.45], [4.45, 3.45, 52.15], [0.67, 6.58, 51.61], [2.65, 6.82, 51.43], [4.58, 6.67, 50.98], [2.3, 8.65, 50.71], [4.76, 4.08, 49.67], [2.54, 6.04, 49.59], [4.45, 5.95, 49.11], [4.58, 1.43, 48.76], [0.92, 4.63, 48.37], [2.56, 2.85, 48.18], [4.48, 3.19, 47.86], [0.99, 7.94, 47.35], [4.12, 5.05, 47.33], [1.2, 5.45, 45.99], [4.33, 2.57, 45.97], [0.84, 7.32, 45.46], [2.76, 7.66, 45.14], [4.45, 5.95, 44.84], [0.74, 9.07, 44.55], [0.86, 4.58, 44.23], [2.77, 4.5, 43.72], [0.5, 6.44, 43.7], [2.98, 2.01, 42.36], [0.71, 3.96, 42.34], [2.62, 3.88, 41.83], [4.54, 4.22, 41.51], [0.83, 7.34, 41.21], [2.52, 5.63, 40.92], [4.44, 5.96, 40.6], [4.55, 1.06, 40.09], [2.28, 3.0, 40.07], [1.16, 8.23, 38.73], [4.29, 5.34, 38.71], [6.2, 5.27, 38.2], [0.93, 5.57, 37.89], [2.62, 3.84, 37.7], [4.32, 2.19, 37.3], [0.86, 7.29, 36.94], [2.76, 7.14, 36.37], [0.52, 9.18, 36.41], [3.14, 4.64, 34.72], [0.65, 6.55, 35.06], [2.55, 6.48, 34.48], [2.79, 2.06, 34.04], [5.92, 4.94, 34.13], [2.42, 8.29, 33.66], [2.63, 3.73, 32.94], [4.51, 3.61, 32.44], [2.21, 5.76, 32.6], [4.69, 12.64, 53.11], [2.5, 14.63, 53.13], [2.41, 9.6, 52.43], [4.37, 9.95, 52.45], [6.25, 8.28, 52.15], [2.47, 11.41, 51.61], [4.45, 11.65, 51.43], [6.38, 11.5, 50.98], [4.1, 13.48, 50.71], [6.56, 8.9, 49.67], [4.34, 10.87, 49.59], [6.25, 10.78, 49.11], [6.38, 6.26, 48.76], [2.72, 9.46, 48.37], [4.36, 7.68, 48.18], [6.28, 8.02, 47.86], [2.79, 12.77, 47.35], [5.92, 9.88, 47.33], [3.0, 10.28, 45.99], [6.13, 7.4, 45.97], [2.64, 12.15, 45.46], [4.56, 12.49, 45.14], [6.26, 10.78, 44.84], [2.54, 13.9, 44.55], [2.66, 9.41, 44.23], [4.57, 9.33, 43.72], [2.3, 11.27, 43.7], [4.78, 6.84, 42.36], [2.51, 8.78, 42.34], [4.42, 8.71, 41.83], [6.34, 9.04, 41.51], [2.63, 12.17, 41.21], [4.32, 10.46, 40.92], [6.24, 10.79, 40.6], [6.35, 5.88, 40.09], [4.08, 7.83, 40.07], [2.96, 13.06, 38.73], [6.09, 10.17, 38.71], [0.8, 10.09, 38.2], [2.72, 10.44, 37.87], [4.38, 8.7, 37.69], [6.13, 7.01, 37.27], [2.58, 12.21, 36.98], [4.48, 12.12, 36.43], [2.22, 14.05, 36.46], [4.75, 9.64, 35.15], [2.38, 11.47, 35.12], [4.29, 11.53, 34.55], [4.49, 6.94, 34.14], [0.78, 10.08, 34.18], [4.28, 13.28, 33.7], [4.31, 8.77, 33.48], [5.73, 8.69, 32.25], [3.77, 10.57, 32.89], [6.49, 17.47, 53.11], [4.3, 0.14, 53.13], [4.21, 14.43, 52.43], [6.17, 14.78, 52.45], [0.85, 13.11, 52.15], [4.27, 16.24, 51.61], [6.25, 16.48, 51.43], [0.98, 16.32, 50.98], [5.9, 18.31, 50.71], [1.16, 13.73, 49.67], [6.14, 15.7, 49.59], [0.85, 15.61, 49.11], [0.97, 11.09, 48.76], [4.53, 14.29, 48.37], [6.16, 12.51, 48.18], [0.88, 12.85, 47.86], [4.59, 17.6, 47.35], [0.52, 14.71, 47.33], [4.8, 15.11, 45.99], [0.73, 12.23, 45.97], [4.44, 16.98, 45.46], [6.36, 17.31, 45.14], [0.85, 15.61, 44.84], [4.34, 18.73, 44.55], [4.46, 14.23, 44.23], [6.37, 14.16, 43.72], [4.1, 16.1, 43.7], [6.58, 11.67, 42.36], [4.31, 13.61, 42.34], [6.22, 13.54, 41.83], [0.94, 13.87, 41.51], [4.43, 17.0, 41.21], [6.12, 15.29, 40.92], [0.84, 15.62, 40.6], [0.95, 10.71, 40.09], [5.88, 12.66, 40.07], [4.76, 17.89, 38.73], [0.69, 15.0, 38.71], [2.6, 14.92, 38.2], [4.52, 15.26, 37.88], [6.21, 13.59, 37.58], [0.66, 11.81, 37.27], [4.44, 17.0, 36.94], [6.38, 16.81, 36.49], [4.16, 18.87, 36.41], [6.59, 14.26, 35.09], [4.34, 16.32, 35.06], [6.29, 16.15, 34.62], [6.23, 11.67, 34.12], [2.92, 15.4, 33.27], [6.33, 17.93, 33.73], [6.27, 13.47, 33.27], [0.94, 13.34, 32.74], [5.85, 15.35, 32.85]], "relaxed_positions_A": [[2.48, 18.68, 7.75], [4.63, 10.37, 7.61], [2.42, 6.29, 7.62], [2.98, 3.97, 8.27], [5.3, 15.63, 7.91], [4.66, 0.6, 8.35], [4.36, 12.81, 8.33], [2.75, 16.02, 8.44], [5.07, 2.86, 7.35], [2.02, 13.69, 7.75], [5.8, 6.84, 9.52], [1.23, 9.59, 9.7], [1.25, 2.77, 9.76], [1.19, 6.95, 9.78], [5.76, 9.68, 9.78], [1.43, 19.25, 10.15], [6.25, 16.29, 10.16], [6.12, 12.7, 10.28], [5.99, 19.05, 10.31], [1.54, 16.51, 10.73], [5.13, 3.63, 11.71], [2.16, 12.81, 11.89], [4.76, 6.54, 11.89], [2.56, 3.28, 12.0], [2.27, 10.16, 12.01], [2.17, 6.09, 12.04], [4.66, 13.39, 12.21], [4.6, 16.05, 12.15], [2.92, 0.42, 12.23], [4.71, 9.37, 12.21], [6.08, 18.99, 13.98], [0.73, 10.05, 14.09], [6.27, 6.39, 14.1], [6.08, 3.75, 14.12], [1.41, 15.77, 14.15], [1.29, 0.53, 14.22], [1.05, 12.89, 14.3], [6.03, 16.11, 14.37], [1.4, 3.17, 14.37], [5.69, 13.27, 14.54], [2.24, 6.83, 15.8], [4.87, 9.61, 15.99], [4.67, 2.9, 16.09], [4.79, 6.97, 16.16], [2.23, 9.67, 16.19], [4.98, 0.01, 16.33], [2.41, 16.63, 16.35], [2.53, 12.55, 16.42], [2.33, 19.27, 16.53], [4.96, 16.49, 16.71], [1.51, 3.61, 17.97], [5.8, 12.83, 18.14], [1.17, 6.45, 18.15], [6.15, 3.23, 18.22], [5.92, 10.19, 18.3], [5.79, 6.12, 18.37], [1.12, 13.41, 18.39], [0.93, 16.05, 18.41], [6.48, 0.39, 18.43], [1.12, 9.34, 18.53], [2.48, 18.99, 20.22], [4.33, 10.05, 20.33], [2.67, 6.39, 20.34], [2.48, 3.75, 20.36], [5.01, 15.77, 20.38], [4.89, 0.53, 20.46], [4.65, 12.89, 20.53], [2.43, 16.11, 20.6], [5.0, 3.17, 20.61], [2.09, 13.27, 20.78], [5.84, 6.83, 22.04], [1.27, 9.61, 22.22], [1.07, 2.9, 22.33], [1.19, 6.97, 22.4], [5.83, 9.67, 22.43], [1.38, 0.01, 22.57], [6.01, 16.63, 22.59], [6.14, 12.55, 22.66], [5.93, 19.27, 22.77], [1.36, 16.49, 22.95], [5.12, 3.61, 24.21], [2.2, 12.83, 24.38], [4.77, 6.45, 24.39], [2.55, 3.23, 24.46], [2.31, 10.19, 24.53], [2.19, 6.12, 24.61], [4.72, 13.41, 24.63], [4.53, 16.05, 24.65], [2.87, 0.39, 24.66], [4.73, 9.34, 24.77], [5.98, 19.03, 26.4], [0.77, 10.0, 26.58], [6.36, 6.41, 26.53], [6.1, 3.77, 26.57], [1.38, 15.77, 26.54], [1.2, 0.53, 26.64], [1.06, 12.94, 26.76], [6.01, 16.16, 26.86], [1.38, 3.16, 26.85], [5.69, 13.24, 27.03], [2.38, 6.69, 28.3], [4.98, 9.53, 28.51], [4.53, 3.03, 28.42], [4.92, 6.88, 28.62], [2.33, 9.6, 28.6], [4.8, 0.16, 28.69], [2.4, 16.65, 28.75], [2.51, 12.51, 28.92], [2.18, 19.27, 28.95], [4.94, 16.55, 29.17], [1.6, 3.39, 30.63], [5.66, 12.67, 30.79], [1.38, 6.12, 30.63], [5.79, 3.16, 30.75], [6.09, 10.1, 30.78], [5.97, 5.92, 30.81], [0.94, 13.57, 30.64], [0.97, 16.1, 30.78], [5.87, 0.58, 30.96], [1.29, 9.12, 30.9], [1.08, 2.99, 53.09], [6.1, 4.98, 53.11], [6.01, 19.26, 52.41], [0.76, 0.3, 52.42], [2.65, 17.94, 52.12], [6.07, 1.76, 51.58], [0.85, 1.99, 51.41], [2.78, 1.84, 50.95], [0.5, 3.83, 50.69], [2.96, 18.57, 49.64], [0.74, 1.22, 49.56], [2.65, 1.12, 49.09], [2.77, 15.92, 48.74], [6.32, 19.12, 48.35], [0.76, 17.34, 48.15], [2.68, 17.68, 47.83], [6.39, 3.11, 47.33], [2.32, 0.23, 47.3], [6.6, 0.63, 45.96], [2.53, 17.06, 45.94], [6.24, 2.49, 45.44], [0.96, 2.83, 45.12], [2.65, 1.13, 44.81], [6.14, 4.24, 44.52], [6.26, 19.07, 44.2], [0.97, 18.99, 43.7], [5.9, 1.62, 43.67], [1.18, 16.5, 42.33], [6.11, 18.45, 42.31], [0.82, 18.37, 41.81], [2.74, 18.71, 41.49], [6.23, 2.51, 41.18], [0.72, 0.8, 40.89], [2.64, 1.14, 40.57], [2.75, 15.55, 40.07], [0.47, 17.49, 40.04], [6.56, 3.41, 38.7], [2.49, 0.52, 38.68], [4.4, 0.44, 38.18], [6.33, 0.78, 37.9], [0.78, 18.32, 37.65], [2.52, 16.69, 37.29], [6.25, 2.48, 36.95], [0.98, 2.48, 36.49], [5.83, 4.36, 36.44], [1.28, 19.27, 35.33], [6.15, 1.88, 35.07], [0.9, 1.8, 34.62], [1.05, 16.46, 34.42], [4.47, 0.27, 33.69], [0.74, 3.56, 33.74], [1.06, 18.3, 33.64], [2.79, 18.0, 32.96], [0.62, 0.77, 32.97], [2.88, 7.81, 53.09], [0.69, 9.81, 53.11], [0.61, 4.77, 52.41], [2.56, 5.13, 52.42], [4.45, 3.45, 52.12], [0.67, 6.59, 51.58], [2.65, 6.82, 51.41], [4.58, 6.67, 50.95], [2.3, 8.66, 50.69], [4.76, 4.08, 49.64], [2.54, 6.05, 49.56], [4.45, 5.95, 49.09], [4.57, 1.44, 48.74], [0.92, 4.63, 48.35], [2.56, 2.86, 48.15], [4.48, 3.19, 47.83], [0.99, 7.94, 47.33], [4.12, 5.06, 47.3], [1.2, 5.46, 45.96], [4.33, 2.57, 45.94], [0.84, 7.32, 45.44], [2.76, 7.66, 45.12], [4.45, 5.96, 44.81], [0.74, 9.07, 44.52], [0.86, 4.58, 44.2], [2.77, 4.5, 43.7], [0.5, 6.44, 43.67], [2.98, 2.02, 42.33], [0.71, 3.96, 42.31], [2.62, 3.88, 41.81], [4.54, 4.22, 41.49], [0.83, 7.34, 41.18], [2.52, 5.63, 40.89], [4.44, 5.97, 40.57], [4.55, 1.06, 40.07], [2.27, 3.0, 40.04], [1.16, 8.23, 38.7], [4.29, 5.35, 38.68], [6.2, 5.27, 38.18], [0.92, 5.58, 37.87], [2.64, 3.88, 37.58], [4.32, 2.19, 37.28], [0.85, 7.3, 36.92], [2.75, 7.14, 36.39], [0.51, 9.18, 36.39], [3.12, 4.65, 34.76], [0.66, 6.57, 35.05], [2.56, 6.49, 34.48], [2.79, 2.07, 34.08], [5.95, 4.95, 34.1], [2.45, 8.3, 33.68], [2.63, 3.74, 32.98], [4.51, 3.63, 32.48], [2.22, 5.76, 32.63], [4.69, 12.64, 53.09], [2.5, 14.64, 53.11], [2.41, 9.6, 52.41], [4.36, 9.96, 52.42], [6.25, 8.28, 52.12], [2.47, 11.42, 51.58], [4.45, 11.65, 51.41], [6.38, 11.5, 50.95], [4.1, 13.48, 50.69], [6.56, 8.91, 49.64], [4.34, 10.88, 49.56], [6.25, 10.78, 49.09], [6.37, 6.27, 48.74], [2.72, 9.46, 48.35], [4.36, 7.69, 48.15], [6.28, 8.02, 47.83], [2.79, 12.77, 47.33], [5.92, 9.89, 47.3], [3.0, 10.29, 45.96], [6.13, 7.4, 45.94], [2.64, 12.15, 45.44], [4.56, 12.49, 45.12], [6.25, 10.78, 44.81], [2.54, 13.9, 44.52], [2.66, 9.41, 44.2], [4.57, 9.33, 43.7], [2.3, 11.27, 43.67], [4.78, 6.85, 42.33], [2.51, 8.79, 42.31], [4.42, 8.71, 41.81], [6.34, 9.05, 41.49], [2.63, 12.17, 41.18], [4.32, 10.46, 40.89], [6.24, 10.8, 40.57], [6.35, 5.89, 40.07], [4.08, 7.83, 40.04], [2.96, 13.06, 38.7], [6.09, 10.18, 38.68], [0.8, 10.1, 38.18], [2.71, 10.45, 37.85], [4.37, 8.71, 37.63], [6.12, 7.02, 37.25], [2.58, 12.21, 36.96], [4.49, 12.12, 36.43], [2.22, 14.05, 36.44], [4.76, 9.64, 35.17], [2.4, 11.47, 35.11], [4.31, 11.53, 34.56], [4.51, 6.94, 34.19], [0.8, 10.09, 34.12], [4.3, 13.27, 33.71], [4.34, 8.76, 33.5], [5.8, 8.71, 32.32], [3.8, 10.55, 32.91], [6.49, 17.47, 53.09], [4.3, 0.15, 53.11], [4.21, 14.43, 52.41], [6.16, 14.79, 52.42], [0.85, 13.11, 52.12], [4.27, 16.24, 51.58], [6.25, 16.48, 51.41], [0.97, 16.33, 50.95], [5.9, 18.31, 50.69], [1.16, 13.74, 49.64], [6.14, 15.71, 49.56], [0.85, 15.61, 49.09], [0.97, 11.1, 48.74], [4.52, 14.29, 48.35], [6.16, 12.52, 48.15], [0.88, 12.85, 47.83], [4.59, 17.6, 47.33], [0.52, 14.72, 47.3], [4.8, 15.12, 45.96], [0.73, 12.23, 45.94], [4.44, 16.98, 45.44], [6.36, 17.32, 45.12], [0.85, 15.61, 44.81], [4.34, 18.73, 44.52], [4.46, 14.24, 44.2], [6.37, 14.16, 43.7], [4.1, 16.1, 43.67], [6.58, 11.68, 42.33], [4.31, 13.62, 42.31], [6.22, 13.54, 41.81], [0.94, 13.88, 41.49], [4.43, 17.0, 41.18], [6.12, 15.29, 40.89], [0.84, 15.63, 40.57], [0.95, 10.72, 40.07], [5.88, 12.66, 40.04], [4.76, 17.89, 38.7], [0.69, 15.01, 38.68], [2.6, 14.93, 38.18], [4.52, 15.26, 37.87], [6.21, 13.59, 37.53], [0.66, 11.82, 37.25], [4.44, 17.0, 36.93], [6.37, 16.82, 36.49], [4.15, 18.87, 36.4], [6.59, 14.27, 35.1], [4.34, 16.32, 35.05], [6.29, 16.15, 34.61], [6.25, 11.68, 34.16], [2.88, 15.37, 33.31], [6.33, 17.93, 33.72], [6.28, 13.47, 33.28], [0.95, 13.34, 32.75], [5.85, 15.35, 32.86]], "largest_force_eV_per_A": 0.041}, "notes_on_the_results": {"warnings": ["In the slab of PbSb₂O₆, the elements' potentials have shifted from the bulk's by amounts that differ by 0.25 eV, and their mean places its edges."]}, "run_times": ["structure search with the learned potential PET-MAD and D3 (336 atoms): 1,747 s on 16 vCPUs (AMD EPYC).", "r²SCAN+rVV10 potentials and edges of a bulk crystal in our DFT code, 2 runs (9 to 30 atoms): 5 to 32 s each on 16 vCPUs (AMD EPYC).", "HSE06 band edges of a bulk crystal in our DFT code (30 atoms): 81 s on 60 vCPUs (Intel Xeon).", "HSE06 band edges of a bulk crystal in our DFT code (9 atoms): 10 s on 16 vCPUs (AMD EPYC).", "r²SCAN+rVV10 relaxation of a slab in our DFT code, 2 runs (336 atoms): 1,316 to 1,599 s each on 60 vCPUs (AMD EPYC, Intel Xeon).", "r²SCAN+rVV10 single point of a slab in our DFT code, 2 runs (336 atoms): 523 to 547 s each on 60 vCPUs (Intel Xeon).", "r²SCAN+rVV10 relaxation of a slab in our DFT code, 3 runs (120 to 216 atoms): 211 to 256 s each on 16 vCPUs (AMD EPYC).", "r²SCAN+rVV10 single point of a slab in our DFT code, 3 runs (120 to 216 atoms): 312 to 369 s each on 16 vCPUs (Intel Xeon).", "r²SCAN+rVV10 relaxation of a slab in our DFT code, with no result as it stopped with an error, 4 runs: 381 to 3,621 s each on 16 vCPUs (AMD EPYC, Intel Xeon)."]}